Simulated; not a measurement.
{"formula": "Fr2RbNbF6", "space_group": "Fm-3m", "property": "effective masses", "method": {"name": "r²SCAN without spin–orbit coupling or phonons, as the bare bands' conductivity masses, averaged over each edge's carriers at 300 K", "program": "The DFT code and BoltzTraP2 26.3.1"}, "notes": ["The distance to the next band is the least at one k-point, among the states within 0.1 eV of the edge.", "The masses are averaged over magnetic domains.", "Spin–orbit coupling on its heavy atoms can change the masses markedly.", "The moments are held in their order, which a real crystal may have lost at 300 K. Another order, even of nearly the same energy, can halve or double a heavy mass.", "Values are capped at 50 mₑ. A heavier mass is only rough, and the interpolation's noise can make it far too light.", "The remaining notes are on the crystal's structure and ground state.", "Nearly all the compounds of Fr from which the hull is built are copies of like elements' compounds, so a missing competing phase is likelier than usual.", "r²SCAN can choose the wrong magnetic order, or give one to a crystal that really has none."], "caution": "Some of these results are doubtful; see the notes after them.", "values": {"electron_mass_mₑ": 11, "electron_density_of_states_mass_mₑ": 8.2, "effective_density_of_conduction_states_at_300_K_per_cm3": 5.9e+20, "distance_to_the_next_conduction_band_of_its_spin_eV": 0.42, "hole_mass_mₑ": "over 50", "hole_density_of_states_mass_mₑ": 38, "effective_density_of_valence_states_at_300_K_per_cm3": 5.8e+21, "distance_to_the_next_valence_band_of_its_spin_eV": 0.0}, "structure": {"cell": {"a": 9.533}, "sites": [["Fr", "8c", 0.25, 0.25, 0.25], ["Rb", "4a", 0, 0, 0], ["Nb", "4b", 0.5, 0.5, 0.5], ["F", "24e", 0.2809, 0, 0]], "relaxed_in": "r²SCAN", "starting_structure": "a guess, made by putting other elements into another crystal's structure, with its cell estimated from like compounds, by learned potentials and a fit to DFT's volumes"}, "ground_state": {"method": "r²SCAN", "program": "dft", "energy_above_hull_meV_per_atom": 16, "magnetic_order": "antiferromagnetic", "kind_of_order_is_decided_in_this_method": false}, "notes_on_the_results": {"notes": ["Holes: 470 mₑ in all directions. Their density-of-states mass, with all bands and valleys, is 37.8 mₑ. At the edge's own wavevector, the next band of its spin lies 0.01 eV lower. Among the states within 0.1 eV of the edge, that vertical distance falls to zero.", "The gap of these bands, 0.80 eV, is well under HSE06's, 2.19, so their edges may be other states than the real ones, or have other shapes.", "The magnetic cell is twice as large as the crystal's primitive cell. That folds the bands, so the next band can be the same one, brought from another wavevector.", "The remaining notes are on the crystal's structure and ground state.", "The magnetic order is undecided, since the lowest states are too close to rank with confidence.", "A distortion to a lower symmetry strains the crystal by up to 1.3% and shifts atoms by up to 0.03 Å, which is averaged out in the structure that is given.", "Without a U, the gap in r²SCAN of a compound with moments on an open d shell can be several times too narrow."], "on_the_method": {"known_error": "We have no test on magnets or on bands as narrow as its electrons' and holes', whose masses depend strongly on the functional, and whose real carriers often hop as small polarons."}}, "run_times": {"this_property": ["r²SCAN single point with band energies, 4 runs (20 atoms, 96 k-points, spin-polarised): from 18 s (bands at 20 k-points) to 3.4 min (bands at 320 k-points) on 16 vCPUs (Intel Xeon), summing to 6.4 min.", "BoltzTraP2, band interpolation and Boltzmann transport (20 atoms, 8 bands, 39 irreducible k-points): 3 s on 4 vCPUs (Intel Xeon).", "Together these used 1.7 vCPU-hours."]}}